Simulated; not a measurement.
{"series": "Zn clusters on bare NiSi(010), in the setting Pnma, whose b is the shortest axis", "what_changes": "the number of atoms", "about": "These values are gathered from the members' own records, and the series may have further members that aren't given here. A pair of members is compared in the methods that have both. The methods disagree on it if two put it in opposite orders, each by more than any stated margin, and it's otherwise too close to tell if one is within that margin. Signs are counted likewise. A percentage is null where the mean size is within the margin. Agreement between methods doesn't show that they're right.", "quantities": [{"quantity": "energy per atom over the bulk metal, in eV", "methods_and_checks": ["Slab DFT in our DFT code, on the lowest flat and heaped clusters that a search with learned potentials and DFT found. Each semilocal method relaxed those, and any hybrid's or VASP's values are single points. A positive binding is a gain. One that breaks or much stretches a bond of the slab counts as reacted, and is used only where no other was found, or where most clusters react. A cluster is heaped if an atom sits on top of others, or stands over 1.2 Å above one and clearly further from the slab, so an upright one counts. Any other is called flat, and can be tilted, puckered or even three-dimensional. Either may be a saddle. This method missed our own marks against measurements. In r²SCAN+rVV10, dimers' binding on metals had a median error of 47% (0.09 eV; always guessing the measured median gives 34%), too strong in 6 of 14, with the right sign in 10 of 11 changes over 0.1 eV. Lone atoms' binding, nearly all on metals, had a median error of 26% (0.53 eV; always guessing the measured median gives 15%), too strong in 21 of 26, with the right sign in 48 of 62 changes over 0.1 eV. Whether the flat cluster of six is the lower gave the observed wetting in 50 of 59 pairs, and wrongly said 'wets' in 9 and 'does not wet' in 0, while guessing that metals alone are wetted gets 50. No nitride, silica or passivated face was among these. The search can miss a form's lowest cluster, and the slab, its mesh or a sheet's cell can be too small. A search of twice the effort from another seed, on 25 random pairs whose surface mostly stays intact, ended over 0.1 eV lower for 8 of 129 structures and as much higher for 1 (by at most 1.2 eV, or 11% of that one's binding against free atoms). It found 6 forms that the first hadn't, and missed 3. With a denser mesh (and a metal one layer thicker) or a wider sheet, the binding per atom of 12 clusters of four against free atoms moved by at most 0.09 eV (2%). Heaped less flat moved by at most 0.11 eV (10% of its mean size), but for one case whose new search missed the lowest heap, by 2.0 eV."], "members": [{"member": "2 atoms", "note": "The surface reacts, and a lower structure may well have been missed.", "r²SCAN+rVV10": -0.36, "RPBE": -0.39}, {"member": "3 atoms", "note": "The surface reacts, and a lower structure may well have been missed.", "r²SCAN+rVV10": -0.36, "RPBE": -0.37}], "agreement": {"margin": 0.04, "RPBE against r²SCAN+rVV10": {"on_each_member's_sign": {"agree": 2, "disagree": 0}, "on_each_pair's_order": {"agree": 0, "disagree": 0, "too_close_to_tell": 1}, "mean_difference": -0.02, "mean_absolute_difference_as_percent_of_the_mean_size": 5.6, "mean_absolute_difference_in_changes_between_members_as_percent_of_their_mean_size": null}}}]}